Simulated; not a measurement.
{"formula": "Sr3ScZn4", "space_group": "P4/mmm", "property": "Bader charges", "method": {"name": "r²SCAN, with Bader's analysis of the density", "program": "our DFT code", "known_error": "In our tests on over 100 crystals, our DFT code's and VASP's mean charges of an element differed by 0.01 e in the median, and by about 0.3 e at most, in perchlorates, where our DFT code's match a calculation with all the electrons."}, "notes": ["Sites are numbered by element in the order of the structure's list, and are given only where an element's atoms differ by 0.05 e or more.", "A Bader charge is not an oxidation state: in a salt it's usually smaller, and in an alloy it also counts how the atoms share the space.", "Our own script averages the atoms' charges, and gives any maximum of the density on a bond between two like atoms of a non-metal or metalloid to those atoms.", "Electrons between the atoms, as in an electride, count as an atom's unless the density has a maximum there."], "structure": {"cell": {"a": 3.701, "c": 15.139}, "sites": [["Sr", "1a", 0, 0, 0], ["Sr", "2g", 0, 0, 0.2665], ["Sc", "1b", 0, 0, 0.5], ["Zn", "2h", 0.5, 0.5, 0.1318], ["Zn", "2h", 0.5, 0.5, 0.4113]], "relaxed_in": "r²SCAN", "starting_structure": "a guess, made by putting other elements into a known structure and scaling its cell"}, "values": {"mean_charges_e": {"Sr": 1.22, "Sc": 1.41, "Zn": -1.26}, "charges_of_unlike_sites_e": {"Zn1": -1.22, "Zn2": -1.3}, "mean_basin_volumes_Å3": {"Sr": 21.3, "Sc": 13.9, "Zn": 32.3}}, "ground_state": {"method": "r²SCAN", "program": "our DFT code", "energy_above_hull_meV_per_atom": 100, "magnetic_order": "none"}, "run_times": {"this_property": ["Our DFT code, r²SCAN single point with Bader charges (8 atoms, 484 k-points): 14 s on 4 vCPUs (AMD EPYC)."]}}